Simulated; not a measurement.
{"formula": "Bi7Nb3O18", "space_group": "P1", "property": "surface energy and band edges", "of": {"face": "(0 0 1)", "terminations": ["half a plane of O, with O at 1.51 Å beneath it as cut", "half a plane of O, with BiO3 at 1.57 Å beneath it as cut"]}, "method": {"name": "r²SCAN on a slab", "program": "dft"}, "notes": ["The cut leaves half of one plane on each side, and a face that ends in a whole plane can have very different values.", "The cut breaks 3.9 Nb–O (1.91 to 2.06 Å) bonds per nm², for the two new faces together.", "The slab's two sides differ, so its energy and stress are their means, and any pair of numbers is in the order of the terminations.", "The slab is bare and stoichiometric. A learned potential (PET-OMat) chose its cut.", "The values leave out spin–orbit coupling."], "caution": "Some of these results are doubtful; see the notes after them.", "values": {"mean_surface_energy_J_per_m2": null, "ionisation_energy_eV": null, "electron_affinity_eV": null}, "structure": {"cell": {"a": 6.668, "b": 7.623, "c": 16.656, "alpha": 103.24, "beta": 94.14, "gamma": 89.88}, "sites": [["Bi", "1a", 0, 0, 0], ["Bi", "1a", 0.0015, 0.4763, 0.9748], ["Bi", "1a", 0.1232, 0.5371, 0.6171], ["Bi", "1a", 0.1406, 0.034, 0.585], ["Bi", "1a", 0.2925, 0.9032, 0.7952], ["Bi", "1a", 0.3558, 0.3866, 0.7932], ["Bi", "1a", 0.4653, 0.7543, 0.0148], ["Bi", "1a", 0.4717, 0.2506, 0.0156], ["Bi", "1a", 0.6207, 0.8027, 0.6151], ["Bi", "1a", 0.6341, 0.2884, 0.5858], ["Bi", "1a", 0.6558, 0.0942, 0.1995], ["Bi", "1a", 0.7116, 0.5876, 0.1878], ["Bi", "1a", 0.9094, 0.7052, 0.4107], ["Bi", "1a", 0.9807, 0.2176, 0.4032], ["Nb", "1a", 0.1827, 0.8373, 0.1869], ["Nb", "1a", 0.1871, 0.3336, 0.1899], ["Nb", "1a", 0.4289, 0.4612, 0.4153], ["Nb", "1a", 0.4283, 0.9552, 0.409], ["Nb", "1a", 0.828, 0.6408, 0.7931], ["Nb", "1a", 0.832, 0.1337, 0.7889], ["O", "1a", 0.1171, 0.5028, 0.4337], ["O", "1a", 0.1224, 0.9274, 0.4429], ["O", "1a", 0.1278, 0.5774, 0.7581], ["O", "1a", 0.1327, 0.1736, 0.7752], ["O", "1a", 0.1322, 0.5953, 0.1989], ["O", "1a", 0.1592, 0.312, 0.0578], ["O", "1a", 0.1628, 0.7367, 0.0595], ["O", "1a", 0.2405, 0.0745, 0.1568], ["O", "1a", 0.2865, 0.8257, 0.6622], ["O", "1a", 0.3016, 0.9282, 0.2965], ["O", "1a", 0.3054, 0.9779, 0.9635], ["O", "1a", 0.3088, 0.3613, 0.2959], ["O", "1a", 0.3125, 0.4678, 0.9316], ["O", "1a", 0.3326, 0.3179, 0.644], ["O", "1a", 0.3511, 0.217, 0.4355], ["O", "1a", 0.4593, 0.9723, 0.5348], ["O", "1a", 0.4656, 0.6941, 0.39], ["O", "1a", 0.4696, 0.562, 0.5333], ["O", "1a", 0.4891, 0.3628, 0.1545], ["O", "1a", 0.4911, 0.7858, 0.1557], ["O", "1a", 0.5519, 0.0939, 0.8005], ["O", "1a", 0.5569, 0.6995, 0.7945], ["O", "1a", 0.6403, 0.0342, 0.0708], ["O", "1a", 0.6926, 1.0045, 0.3986], ["O", "1a", 0.6964, 0.3936, 0.3994], ["O", "1a", 0.7347, 0.5231, 0.0625], ["O", "1a", 0.7759, 0.1363, 0.6702], ["O", "1a", 0.7879, 0.5348, 0.6638], ["O", "1a", 0.8018, 0.4079, 0.8187], ["O", "1a", 0.8816, 0.7772, 0.5374], ["O", "1a", 0.8963, 0.8797, 0.7609], ["O", "1a", 0.9068, 0.1592, 0.9102], ["O", "1a", 0.9094, 0.8968, 0.1963], ["O", "1a", 0.9101, 0.2941, 0.2004], ["O", "1a", 0.9254, 0.7499, 0.9043], ["O", "1a", 0.9693, 0.2602, 0.5312]], "relaxed_in": "r²SCAN", "starting_structure": "a guess, made by putting other elements into another crystal's structure, and relaxing or resizing it with learned potentials", "slab": {"atoms": 112, "thickness_A": 32.3, "surface_cell": {"a": 6.67, "b": 7.62, "gamma": 89.9}}}, "ground_state": {"method": "r²SCAN", "program": "dft", "energy_above_hull_meV_per_atom": 1, "magnetic_order": "none"}, "notes_on_the_results": {"notes": ["As cut, the slab has an electric field inside, from a polar cut or from charge that passes between its sides, and it wasn't relaxed. Another termination of this face needn't have one. Such a field tilts a slab's levels, and makes its energy depend on its thickness. So its figures are unreliable, and none is given as a value.", "The remaining notes are on the crystal's structure and ground state.", "Without spin–orbit coupling, a wide gap in r²SCAN of an oxide of Bi is typically within about 10% of the measured edge of absorption."], "on_the_method": {"known_error": "None applies, since it gives no value."}}, "run_times": {"this_property": ["The learned potential PET-OMat, first guess at the structure, which DFT may not use (56 atoms): 18 s on 4 vCPUs (AMD EPYC).", "The learned potential PET-OMat, screening and relaxations of candidate slabs, 6 runs: from 4.0 min (at most 128 atoms, 1 face) to 20 min (at most 128 atoms, 9 faces) on 16 vCPUs (AMD EPYC), summing to 48 min.", "r²SCAN single point, 35 runs: from 36 s (56 atoms, 18 k-points) to 27 min (168 atoms, 36 k-points, cell with vacuum) on 16 vCPUs, summing to 4.8 h.", "r²SCAN relaxation in a fixed cell, 4 runs (3 k-points, cell with vacuum): from 76 s (112 atoms, 9 steps) to 3.4 min (168 atoms, 9 steps) on 16 vCPUs, summing to 9.6 min.", "r²SCAN single point with band energies, 4 runs: from 18 s (56 atoms, 9 k-points, bands at 1 k-point) to 13 min (168 atoms, 6 k-points, bands at 17 k-points, cell with vacuum) on 16 vCPUs, summing to 19 min.", "HSE06 single point with band energies (56 atoms, 12 k-points, bands at 2 k-points): 2.3 min on 32 vCPUs (Intel Xeon).", "HSE06 single point (112 atoms, 2 k-points, cell with vacuum): 4.9 min on 16 vCPUs (Intel Xeon).", "Together these used 100 vCPU-hours.", "These runs were for 10 cuts of its faces together."]}}